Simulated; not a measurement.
{"formula": "Ra2Mn2OSe2F2", "space_group": "I4/mmm", "property": "band gap", "method": {"name": "HSE06, without phonons or spin–orbit coupling, but for the values that name the coupling", "program": "dft", "known_error": "We have no test on such magnets, and in our tests on 44 magnetic insulators of 3d metals HSE06 missed the measured gap by 0.7 eV on average."}, "notes": ["Excitations within a partly filled d shell can absorb light far below this gap.", "That is with the moments along c, and is only an estimate, since a magnet's band edges may be other states in the two methods.", "Coordinates of k are in the reciprocal axes of the conventional cell.", "The remaining notes are on the crystal's structure and ground state.", "Nearly all the compounds of Ra from which the hull is built are copies of like elements' compounds, so a missing competing phase is likelier than usual.", "r²SCAN can choose the wrong magnetic order, or give one to a crystal that really has none."], "values": {"band_gap_eV": 2.61, "gap_type": "indirect", "valence_top_at": "zone-boundary point k = (0.5, 0.5, 0.5)", "conduction_bottom_at": "zone-boundary point k = (0, 0, 1)", "least_direct_gap_eV": 3.14, "least_direct_gap_at": "zone-boundary point k = (0, 0, 1)", "band_gap_with_spin_orbit_eV": 2.61}, "structure": {"cell": {"a": 4.289, "c": 20.524}, "sites": [["Ra", "4e", 0, 0, 0.1695], ["Mn", "4c", 0, 0.5, 0], ["O", "2a", 0, 0, 0], ["Se", "4e", 0, 0, 0.411], ["F", "4d", 0, 0.5, 0.25]], "relaxed_in": "r²SCAN", "starting_structure": "a guess, made by putting other elements into another crystal's structure, with its cell estimated from like compounds, by learned potentials and a fit to DFT's volumes"}, "ground_state": {"method": "r²SCAN", "program": "dft", "energy_above_hull_meV_per_atom": 1, "band_gap_eV": 1.46, "band_gap_with_spin_orbit_eV": 1.46, "magnetic_order": "antiferromagnetic"}, "notes_on_the_results": {"notes": ["Spin–orbit coupling doesn't change the gap in r²SCAN on this structure, and so is taken not to change HSE06's."]}, "run_times": {"this_property": ["HSE06 single point with band energies (9 atoms, 49 k-points, bands at 5 k-points, spin-polarised): 42 s on 32 vCPUs (Intel Xeon)."]}}